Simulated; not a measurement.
{"property": "cleavage", "host": "AlP", "host_structure": "zinc-blende", "plane": "(1 1 0)", "series": ["The cleavage of zinc-blende AlP", "The cleavage of zinc-blende crystals on (1 1 0)"], "definition": "The work of separation is the energy to part the crystal at a cut, per unit area, and so is the sum of the two new faces' energies. The rigid one moves the two sides apart with no atom relaxed, and the traction is its slope with the opening. The cut is the one with the lowest relaxed work that was found in the plane's own cell, and the lowest work also counts any wider cell that was searched. Griffith's toughness is the stress intensity at which a sharp mode-I crack on this plane releases the lowest work, by anisotropic elasticity in plane strain. It is given as a range over the directions of the crack's front. It leaves out lattice trapping and plastic flow, so a ductile metal's real toughness is far higher. The z axis is the plane's normal, so a slab's upper face is (1 1 0).", "method": "r²SCAN in VASP 6.6.1 (a patched build), on 20 atoms that are 19.4 Å thick, in a cell of 3.87 × 5.47 Å, with about 12.5 Å of vacuum once they're apart. The learned potential PET-MAD ranked 2 cuts of the plane's own cell, and searched the lowest for other forms, in 34 relaxations from shakes and bursts of heat. It searched 3 doubled cells and the 2×2 one likewise, for reconstructions and stepped cuts, in 1411 more. r²SCAN then relaxed the starts that are listed, and every value and structure here is DFT's. No atom was added or removed, and a reconstruction of a longer period would be missed. Proposed forms in which a layer peels off were left out, since in a metastable crystal they begin another phase. So were clean faces on which the search's heat or hard shakes had put an atom on another element's site, or sunk one metal below another, which takes diffusion. The slab's middle, with 4 of its atoms, was held as in the crystal. The rest was relaxed on 32 k-points, and the energy is on 64 k-points, with Gaussian smearing of 0.1 eV and, where its faces differ, a dipole correction. A relaxation had that only if the slab has a gap and its two vacuum levels differ by over 1 eV. The closed cell has the same points in the plane, and its cut was opened by lengthening its third vector, with fewer points along that as it opens. All values are from plane waves to 600 eV and the PAW datasets Al and P_h. Stresses were corrected for the basis's Pulay stress. Moments, parallel on each face, were tried on the atoms that lose bonds, in the rigid cut and in any low slab with a gap under 0.6 eV. A magnetic state is given if it's over 4 meV lower, so where moments are just setting in, a traction can be too high by a few per cent of the peak. PBEsol and r²SCAN+rVV10 repeated the key energies, and the traction at r²SCAN's peak, as single points on its structures, strained to their own lattices, but for r²SCAN+rVV10, which is on r²SCAN's. HSE06 repeated the relaxed work on the unstrained structures and 12 k-points, with r²SCAN's change to the finer mesh added. The other functionals had the starting moments of r²SCAN's magnetic states, and tried no others. Bader's charges are from critic2. Neighbours are listed out to 2.89 Å, or to 1.22 times the nearest one's distance if that is more, and gaps are those on the k-mesh. There is no spin–orbit coupling, zero-point motion or temperature.", "known_errors": "On the cases calculated so far, the main method missed its check against published measurements, most of them taken from abstracts or at second hand: Griffith's toughness was off by 31% (0.18 MPa√m) at the median of 37 measured planes of brittle crystals, and too low in 25, and the order was right in 92% of the pairs whose measurements differ by over 30%. The plane of lowest toughness was one that is seen to cleave most readily in 36 of 47 crystals. In a sample of planes, a finer k-mesh or a thicker slab moved the work by under 1%, but by 3% where a face reconstructs deeply. Single points in a second code, our DFT code, on the same structures gave most works within 2%, and all within about 4%. With dispersion a slab still attracts its images: twice the vacuum raised such functionals' works by up to 0.013 J/m², which is 3% of a layered crystal's. A harder search of the wider cells was then added wherever a wider form competes, except in metallic elements, but such a plane may have a still lower one. The traction is that of the cut of the lowest rigid work, and on the learned potential another cut's peak is over 10% lower in 4% of planes.", "rigid_work_of_separation_J_per_m2": {"r2SCAN": 3.17, "PBEsol": 3.05, "r2SCAN+rVV10": 3.42}, "relaxed_work_of_separation_J_per_m2": {"r2SCAN": 2.09, "PBEsol": 1.997, "r2SCAN+rVV10": 2.35, "HSE06": 1.991}, "agreement_on_the_lowest_work": "The methods span 0.359 J/m², or 17% of their mean size.", "peak_traction_GPa": {"r2SCAN": 20.4, "PBEsol": 19.6, "r2SCAN+rVV10": 20.9}, "agreement_on_the_traction": "The methods span 1.3 GPa, or 6% of their mean size.", "opening_at_the_peak_r2SCAN_ang": 0.64, "Griffith_toughness_r2SCAN_MPa_sqrt_m": [0.52, 0.56], "stiffness_along_the_normal_r2SCAN_GPa": 170, "cut": {"bonds_broken_in_the_cell": "2 Al–P of 2.37 Å", "outermost_atoms": "1 Al + 1 P on both faces", "gap_between_its_atomic_planes_ang": 1.94, "bonds_broken_per_nm2": 9.4, "rigid_work_per_broken_bond_r2SCAN_eV": 2.1}, "perfect_crystal_r2SCAN": {"space_group": "F-43m (216)", "conventional_cell_to_which_the_indices_refer": {"a_ang": 5.474}, "gap_eV": 1.92, "atoms": [{"element": "Al", "neighbours_ang": "4 P at 2.370", "bader_charge_e": 2.12}, {"element": "P", "neighbours_ang": "4 Al at 2.370", "bader_charge_e": -2.12}]}, "rigid_opening_r2SCAN": {"columns": ["opening_ang", "energy_J_per_m2", "traction_GPa", "gap_eV"], "rows": ["0 | 0.0 | 0.0 | 1.92", "0.15 | 0.082 | 10.1 | 1.91", "0.3 | 0.283 | 16.1 | 1.88", "0.45 | 0.551 | 19.2 | 1.86", "0.6 | 0.85 | 20.4 | 1.83", "0.64 | 0.932 | 20.4 | 1.82", "0.8 | 1.255 | 19.8 | 1.78", "1.05 | 1.722 | 17.3 | 1.69", "1.4 | 2.246 | 12.6 | 1.59", "1.9 | 2.719 | 6.6 | 1.54", "2.6 | 3.014 | 2.28 | 1.39", "3.6 | 3.134 | 0.51 | 1.33", "apart | 3.172 | – | 1.31"]}, "starts_on_the_coarser_mesh_r2SCAN": [{"start": "the rigid cut", "work_J_per_m2": 2.09, "ended": "as the one given"}, {"start": "a shake of the best", "work_J_per_m2": 2.09}], "relaxed_slab_r2SCAN": {"slab_gap_eV": 1.57, "ionisation_energy_of_the_highest_filled_level_which_may_be_a_surface_state_eV": 5.95, "outermost_atoms_of_either_face": [{"element": "P", "depth_ang": 0.0, "moved_outwards_ang": 0.17, "moved_sideways_ang": 0.12, "neighbours_ang": "2 Al at 2.311, 1 Al at 2.361", "bader_charge_e": -1.98}, {"element": "Al", "depth_ang": 0.61, "moved_outwards_ang": -0.44, "moved_sideways_ang": 0.38, "neighbours_ang": "2 P at 2.311, 1 P at 2.328", "bader_charge_e": 2.02}, {"element": "Al", "depth_ang": 2.02, "moved_outwards_ang": 0.09, "moved_sideways_ang": 0.02, "neighbours_ang": "1 P at 2.361, 2 P at 2.374, 1 P at 2.402", "bader_charge_e": 2.11}, {"element": "P", "depth_ang": 2.12, "moved_outwards_ang": -0.01, "moved_sideways_ang": 0.02, "neighbours_ang": "1 Al at 2.328, 2 Al at 2.374, 1 Al at 2.388", "bader_charge_e": -2.14}], "structure": {"cell_ang": [[3.871, 0.0, 0.0], [0.0, 5.474, 0.0], [0.0, 0.0, 29.9]], "atoms_ang": ["Al 1.935 3.119 6.687", "P 0.000 -1.247 6.081", "Al 3.871 5.452 8.100", "P 1.935 1.348 8.198", "Al 5.806 8.209 10.142", "P 3.871 4.116 10.097", "Al 7.741 10.939 12.046", "P 5.806 6.835 12.064", "Al 9.677 13.685 13.991", "P 7.741 9.580 13.991", "Al 11.612 16.422 15.927", "P 9.677 12.317 15.927", "Al 13.548 19.150 17.872", "P 11.612 15.046 17.854", "Al 15.483 21.894 19.776", "P 13.548 17.801 19.822", "Al 17.418 24.611 21.819", "P 15.483 20.508 21.720", "Al 19.354 27.752 23.232", "P 17.418 23.386 23.837"]}}, "run_times": ["r²SCAN relaxation of the crystal, in VASP (2 atoms): 135 s on 16 vCPUs (AMD EPYC).", "a search of cuts and their faces on the learned potential PET-MAD (20 atoms): 96 s on 16 vCPUs (Intel Xeon).", "r²SCAN relaxation of a slab, in VASP (20 atoms): 697 s on 16 vCPUs (Intel Xeon).", "r²SCAN relaxation of a slab, from a shake, in VASP (20 atoms): 391 s on 16 vCPUs (Intel Xeon).", "r²SCAN single point of the closed cell, in VASP, 2 runs (20 atoms): 34 to 286 s each on 16 vCPUs (AMD EPYC, Intel Xeon).", "r²SCAN single point of a slab, in VASP, 3 runs (20 atoms): 93 to 726 s each on 16 vCPUs (AMD EPYC, Intel Xeon).", "r²SCAN single point of a partly opened cut, in VASP, 11 runs (20 atoms): 134 to 233 s each on 16 vCPUs (AMD EPYC).", "PBEsol relaxation of the crystal, in VASP (2 atoms): 14 s on 16 vCPUs (Intel Xeon).", "PBEsol single point of the closed cell, in VASP (20 atoms): 90 s on 16 vCPUs (Intel Xeon).", "PBEsol single point of a slab, in VASP, 2 runs (20 atoms): 100 to 152 s each on 16 vCPUs (AMD EPYC, Intel Xeon).", "PBEsol single point of a partly opened cut, in VASP (20 atoms): 110 s on 16 vCPUs (AMD EPYC).", "r²SCAN+rVV10 single point of the closed cell, in VASP (20 atoms): 176 s on 16 vCPUs (Intel Xeon).", "r²SCAN+rVV10 single point of a slab, in VASP, 2 runs (20 atoms): 224 to 298 s each on 16 vCPUs (AMD EPYC).", "r²SCAN+rVV10 single point of a partly opened cut, in VASP (20 atoms): 234 s on 16 vCPUs (Intel Xeon).", "HSE06 single point of the closed cell, in VASP (20 atoms): 401 s on 32 vCPUs (AMD EPYC).", "HSE06 single point of a slab, in VASP (20 atoms): 437 s on 32 vCPUs (AMD EPYC).", "a search of faces in a wider cell on the learned potential PET-MAD, 4 runs (40 to 80 atoms): 761 to 3,458 s each on 16 vCPUs (AMD EPYC, Intel Xeon).", "r²SCAN phonons and stiffness of the unstrained crystal, in VASP (32 atoms): 1,098 s on 32 vCPUs (AMD EPYC)."]}